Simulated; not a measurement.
{"formula": "Ca2Nb2O7", "space_group": "Cmc2_1", "property": "lattice thermal conductivity", "of": {"temperature_K": 300}, "method": {"name": "harmonic phonons by finite displacements in r²SCAN", "program": "Our DFT code for the forces and phonopy 4.13 for the interpolation, with our own scripts for the force constants and sums", "known_error": "In our tests of r²SCAN, 11 of 136 crystals with a measured structure had an imaginary mode, and in 7 crystals whose lowest mode was at 20i to 73i cm⁻¹, VASP's lay within 9 cm⁻¹ of it."}, "notes": ["Wavevectors q are in the reciprocal axes of the conventional cell.", "The remaining notes are on the crystal's structure and ground state.", "In a wide-gap oxide of Ti, V, Nb, Ta, Mo or W, the gap in r²SCAN is typically 0 to 15% below the measured edge of absorption, by our tests."], "caution": "Some of these results are doubtful; see the notes after them.", "values": {"conductivity_W_per_m_K": null}, "structure": {"cell": {"a": 3.879, "b": 26.363, "c": 5.594}, "sites": [["Ca", "4a", 0, 0.0505, 0], ["Ca", "4a", 0, 0.2127, 0.4448], ["Nb", "4a", 0, 0.3388, 0.4875], ["Nb", "4a", 0, 0.4415, 0.0109], ["O", "4a", 0, 0.0452, 0.5534], ["O", "4a", 0, 0.1485, 0.0271], ["O", "4a", 0, 0.2829, 0.6988], ["O", "4a", 0, 0.3007, 0.2139], ["O", "4a", 0, 0.3839, 0.8358], ["O", "4a", 0, 0.4111, 0.339], ["O", "4a", 0, 0.4858, 0.735]], "relaxed_in": "r²SCAN", "starting_structure": "a guess, made by putting other elements into another crystal's structure, and relaxing or resizing it with learned potentials"}, "ground_state": {"method": "r²SCAN", "program": "our DFT code", "energy_above_hull_meV_per_atom": 22, "magnetic_order": "none"}, "notes_on_the_results": {"notes": ["No conductivity was calculated, since the Boltzmann equation needs every phonon to be real.", "There are imaginary modes at 2 of the 6 wavevectors that were calculated. The lowest calculated mode is 104i cm⁻¹ at q = (1/2, 1/2, 0). It has 90% of its kinetic energy on O. O moves furthest. So the crystal would distort at 0 K, unless zero-point motion prevents it. Heat can make such a structure stable, which harmonic phonons can't show.", "The remaining notes are on the crystal's structure and ground state.", "The crystal lies 22 meV per atom above another structure of this formula, in space group Pna2_1."]}, "run_times": {"this_property": ["Our DFT code, r²SCAN single point (22 atoms, 120 k-points): 51 s on 4 vCPUs (AMD EPYC).", "Our DFT code, r²SCAN single point, 176 runs: from 16 s (22 atoms, 120 k-points) to 55 s (44 atoms, 60 k-points) on 16 vCPUs (AMD EPYC), summing to 1.7 h.", "Our DFT code, r²SCAN DFPT permittivity and Born charges with their ground state (22 atoms, 40 k-points, further k-points of its own for the field's response): 31 s on 16 vCPUs (AMD EPYC).", "phonopy, phonon spectrum and thermal properties from given force constants (22 atoms): 7 s on 4 vCPUs (AMD EPYC).", "phonopy, phonon density of states from given force constants (22 atoms): 3 s on 4 vCPUs (AMD EPYC).", "Together these used 28 vCPU-hours."]}}